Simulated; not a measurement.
{"formula": "Sr3Mo2N6", "space_group": "Imm2", "property": "Bader charges", "method": {"name": "r²SCAN, with Bader's analysis of the density", "program": "our DFT code", "known_error": "In our tests on over 100 crystals, our DFT code's and VASP's mean charges of an element differed by 0.01 e in the median, and by about 0.3 e at most, in perchlorates, where our DFT code's match a calculation with all the electrons."}, "notes": ["Sites are numbered by element in the order of the structure's list, and are given only where an element's atoms differ by 0.05 e or more.", "A Bader charge is not an oxidation state: in a salt it's usually smaller, and in an alloy it also counts how the atoms share the space.", "Our own script averages the atoms' charges, and gives any maximum of the density on a bond between two like atoms of a non-metal or metalloid to those atoms.", "The remaining notes are on the crystal's structure and ground state.", "The gap in r²SCAN is typically 20 to 30% too narrow, by our tests."], "caution": "The crystal's structure or ground state is in some doubt; see the notes after the results.", "structure": {"cell": {"a": 3.575, "b": 20.623, "c": 4.77}, "sites": [["Sr", "2a", 0, 0, 0], ["Sr", "4d", 0, 0.1836, 0.0738], ["Mo", "4d", 0, 0.3939, 0.0537], ["N", "4d", 0, 0.0765, 0.439], ["N", "4d", 0, 0.3074, 0.9941], ["N", "4d", 0, 0.4054, 0.4257]], "relaxed_in": "r²SCAN", "starting_structure": "a guess, made by putting other elements into another crystal's structure, and relaxing or resizing it with learned potentials"}, "values": {"mean_charges_e": {"Sr": 1.53, "Mo": 2.13, "N": -1.48}, "charges_of_unlike_sites_e": {"N1": -1.5, "N2": -1.47, "N3": -1.45}, "mean_basin_volumes_Å3": {"Sr": 17.4, "Mo": 12.0, "N": 16.6}}, "ground_state": {"method": "r²SCAN", "program": "our DFT code", "energy_above_hull_meV_per_atom": 0, "magnetic_order": "none"}, "notes_on_the_results": {"notes": ["The remaining notes are on the crystal's structure and ground state.", "The crystal's relaxation moved far from the starting structure.", "The crystal's relaxation began in space group C2 with 11 atoms in the primitive cell, and ended within 0.03 Å of the higher symmetry of space group Imm2."]}, "run_times": {"this_property": ["Our DFT code, r²SCAN single point with Bader charges (11 atoms, 336 k-points): 33 s on 4 vCPUs (AMD EPYC)."]}}